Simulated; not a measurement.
{"title": "Ordered monolayers of R–COOH (R = octyl) on bare tetragonal SrTiO₃(001), SrO-ended", "method": "Plane-wave PAW DFT in VASP 6.6.1, at 0 K with no vibrations. rev-vdW-DF2 relaxed the structures, and r²SCAN+rVV10, optB88-vdW and BEEF-vdW are single points on those. The three vdW-DFs use VASP's recommended PAW datasets at 500 eV, and r²SCAN+rVV10 harder ones at 600 eV. The single points have real-space projectors, a dipole correction and on a metal a finer mesh of k-points than the relaxations. Smearing is Gaussian, of 0.15 eV on a metal and otherwise 0.03, and energies are extrapolated to none. At each density, rigid molecules with extended chains were packed from random starts, the learned potential PET-MAD-S with D3 relaxed and varied the best of those, and DFT relaxed the lowest few. The free molecule is the lowest of up to four conformers, with its chain extended. A second search on the potential began from the lowest arrangements of the heads and their protons that it had found with ethyl tails.", "known_errors": "This kind of calculation missed our marks against measured monolayers, each of which was compared at its measured density, or else at the one with the lowest energy per molecule. For 33 layers the change of work function was off by 0.5 to 0.6 eV (69 to 87%, by the functional), mostly too negative, which is about as poor as guessing one value. Only 8 of those were measured from a clean face, and there rev-vdW-DF2 was off by 0.4 eV (56%). The tilts of 22 were off by 23° (109%), mostly too large. The thicknesses of 13 were off by 18%, and the densities of 18 by 19%, both mostly too small. The energies are unchecked. A second, harder search of 55 random layers found a packing over 0.1 eV lower for 3 of them, by up to 0.3 eV (16%). It moved their changes of work function, which depend strongly on the packing, by about 0.14 eV (12%) on average, and by up to 1.6 eV. Finer k-points moved 16 layers' energies by at most 0.02 eV (0.3% on average). The layer is a perfect crystal with at most three molecules in its cell, on a flat face. So small a cell can space the heads unevenly, which overstates a layer's crowding. A real layer has disordered chains, domains and pinholes, and may rebuild the face, as thiolates do on Cu, Ag and Au by binding adatoms. The search started from the stated form of the head, with acidic protons free to move, so another form may be lower. No barrier to forming the layer, or to its falling apart, was calculated. The energies leave out the entropy that a gas loses on binding, and any solvent, so they don't by themselves say which density forms. ", "face": {"name": "bare tetragonal SrTiO₃(001), SrO-ended", "made": "The slab was cut from the bulk crystal, with 5 planes, of which the lowest 2 are held. Its back is bare and relaxed. It keeps the lattice constants of r²SCAN+rVV10, and was relaxed again in each layer's own cell.", "caveat": "This slab is the plain cut of the crystal's low-temperature form, and leaves out any reconstruction of the real face.", "known_error": "This slab is thin: with four more planes, one layer's change of work function grew by 0.29 eV (12%), and the energy moved by at most 0.05 eV (4%). "}, "molecule": {"formula": "C₉H₁₈O₂", "smiles": "OC(=O)CCCCCCCC", "R": "octyl"}, "equation": "R–COOH → RCOO* + H*", "notation": "* marks what is on the face, and a negative energy is downhill from the clean face and the gas. The H* is on one of the face's anions. A tilt is from the face's normal, and the thickness runs from the clean face's highest atom to each molecule's highest, both other than H, and is averaged over the cell's molecules. The change of work function is that of the vacuum level over the face, against that under the slab. It leaves out band bending.", "layers": [{"molecules_per_nm²": 4.95, "area_per_molecule_Å²": 20.2, "molecules_in_the_cell": 3, "k_points": "3×2", "energy_of_the_equation_per_molecule_eV": {"rev-vdW-DF2": -2.55, "r²SCAN+rVV10": -2.75, "optB88-vdW": -2.98, "BEEF-vdW": -2.24}, "energy_per_area_in_rev-vdW-DF2_eV_per_nm²": -12.6, "change_of_work_function_eV": {"rev-vdW-DF2": 1.98, "r²SCAN+rVV10": 2.16, "optB88-vdW": 2.02, "BEEF-vdW": 2.14}, "tilt_of_each_tail_degrees": [31, 30, 32], "thickness_Å": 11.3, "gauche_bonds_within_the_cell's_tails": 0, "each_molecule's_bonds_to_the_face_Å": ["O–Sr 2.59, O–Sr 2.62, O–Sr 2.66, O–Sr 2.68", "O–Sr 2.52, O–Sr 2.65, O–Sr 2.88", "O–Sr 2.53, O–Sr 2.59, O–Sr 2.93"], "packings_relaxed_with_the_potential": 480, "DFT's_other_packings_above_it_eV_per_molecule": [0.02, 0.02, 0.03]}, {"molecules_per_nm²": 3.3, "area_per_molecule_Å²": 30.3, "molecules_in_the_cell": 1, "k_points": "3×3", "energy_of_the_equation_per_molecule_eV": {"rev-vdW-DF2": -2.8, "r²SCAN+rVV10": -3.03, "optB88-vdW": -3.24, "BEEF-vdW": -2.54}, "energy_per_area_in_rev-vdW-DF2_eV_per_nm²": -9.3, "change_of_work_function_eV": {"rev-vdW-DF2": 1.48, "r²SCAN+rVV10": 1.63, "optB88-vdW": 1.51, "BEEF-vdW": 1.59}, "tilt_of_each_tail_degrees": [55], "thickness_Å": 8.0, "gauche_bonds_within_the_cell's_tails": 0, "each_molecule's_bonds_to_the_face_Å": ["O–Sr 2.63, O–Sr 2.63, O–Sr 2.72, O–Sr 2.73"], "packings_relaxed_with_the_potential": 196, "DFT's_other_packings_above_it_eV_per_molecule": [0.1, 0.13]}], "between_the_densities": {"molecules_per_nm²_with_the_lowest_energy_per_molecule": {"rev-vdW-DF2": 3.3, "r²SCAN+rVV10": 3.3, "optB88-vdW": 3.3, "BEEF-vdW": 3.3}, "one_density_is_within_0.05_eV_of_the_lowest_in_every_method": true, "energy_of_each_added_molecule_eV": {"from 3.30 to 4.95 per nm²": {"rev-vdW-DF2": -2.0, "r²SCAN+rVV10": -2.2, "optB88-vdW": -2.5, "BEEF-vdW": -1.6}}, "note": "An added molecule's energy is a small difference between two layers, which magnifies their errors several times."}, "structure_of_one_layer": {"molecules_per_nm²": 4.95, "cell_Å": [[5.502, 0.0, 0.0], [0.0, 11.005, 0.0], [0.0, 0.0, 42.0]], "atoms_Å": ["Sr 2.75 0.00 1.19 held", "Sr 5.50 2.75 1.19 held", "O 5.50 0.00 1.00 held", "O 2.75 2.75 1.00 held", "Ti 2.75 2.75 2.92 held", "Ti 5.50 0.00 2.92 held", "O 1.31 1.44 2.95 held", "O 4.19 4.06 2.96 held", "O 4.06 1.31 2.96 held", "O 1.44 4.19 2.95 held", "Sr 5.53 2.75 4.96", "Sr 2.73 0.04 5.00", "O 2.68 2.73 4.89", "O 0.08 -0.07 4.98", "Ti 5.48 0.04 6.88", "Ti 2.79 2.84 6.96", "O 4.27 4.02 6.69", "O 1.27 1.47 7.00", "O 1.49 4.26 6.96", "O 4.03 1.25 6.80", "Sr 2.69 0.23 8.92", "Sr 5.54 2.78 8.91", "O 5.19 0.19 8.99", "O 3.02 2.81 8.76", "Sr 2.75 5.50 1.19 held", "Sr 5.50 8.26 1.19 held", "O 5.50 5.50 1.00 held", "O 2.75 8.25 1.00 held", "Ti 2.75 8.26 2.92 held", "Ti 5.50 5.50 2.92 held", "O 1.31 6.94 2.95 held", "O 4.19 9.57 2.96 held", "O 4.06 6.82 2.96 held", "O 1.44 9.69 2.95 held", "Sr 5.49 8.24 5.00", "Sr 2.75 5.46 4.98", "O 2.66 8.30 5.00", "O 0.09 5.57 4.93", "Ti 5.48 5.52 6.86", "Ti 2.75 8.25 6.92", "O 4.23 9.51 6.96", "O 1.21 7.02 7.06", "O 1.47 9.74 7.18", "O 3.98 6.77 6.82", "Sr 2.67 5.46 9.29", "Sr 5.53 8.36 8.92", "O 5.23 5.29 8.85", "O 2.92 7.98 8.99", "O 1.47 3.84 10.91", "C 2.05 2.72 11.12", "O 1.50 1.61 10.80", "C 3.42 2.70 11.78", "C 3.38 3.06 13.27", "C 4.77 2.99 13.91", "C 4.76 3.41 15.37", "C 6.11 3.28 16.07", "C 6.08 3.74 17.53", "C 7.43 3.58 18.24", "C 7.41 4.05 19.69", "H 3.88 1.71 11.64", "H 4.06 3.47 11.29", "H 2.98 4.09 13.36", "H 2.68 2.39 13.80", "H 5.47 3.62 13.33", "H 5.16 1.95 13.82", "H 4.00 2.81 15.92", "H 4.41 4.46 15.44", "H 6.44 2.23 16.03", "H 6.87 3.87 15.52", "H 5.77 4.81 17.57", "H 5.31 3.18 18.08", "H 7.73 2.52 18.20", "H 8.20 4.14 17.68", "H 6.67 3.49 20.29", "H 7.14 5.12 19.76", "H 8.39 3.93 20.18", "O 1.06 9.74 10.76", "C 2.08 9.88 11.52", "O 3.27 9.78 11.06", "C 1.87 10.25 12.98", "C 3.14 10.21 13.82", "C 2.95 10.68 15.26", "C 4.25 10.57 16.07", "C 4.13 11.06 17.51", "C 5.43 10.92 18.31", "C 5.32 11.41 19.75", "C 6.64 11.28 20.52", "H 1.44 11.27 12.96", "H 1.08 9.60 13.38", "H 3.52 9.17 13.83", "H 3.92 10.80 13.33", "H 2.16 10.09 15.76", "H 2.60 11.73 15.27", "H 5.05 11.14 15.56", "H 4.58 9.51 16.07", "H 3.82 12.12 17.51", "H 3.32 10.50 18.02", "H 5.74 9.86 18.30", "H 6.23 11.48 17.79", "H 4.99 12.46 19.76", "H 4.53 10.84 20.27", "H 7.44 11.86 20.03", "H 6.97 10.22 20.56", "H 6.54 11.64 21.56", "O -1.52 6.00 11.37", "C -0.41 6.49 11.71", "O 0.55 6.73 10.87", "C -0.21 6.88 13.16", "C 1.17 6.66 13.78", "C 1.15 7.10 15.24", "C 2.47 6.93 16.00", "C 2.38 7.39 17.45", "C 3.67 7.21 18.24", "C 3.58 7.72 19.68", "C 4.87 7.51 20.47", "H -0.46 7.96 13.20", "H -0.99 6.36 13.75", "H 1.44 5.59 13.70", "H 1.94 7.21 13.20", "H 0.36 6.54 15.78", "H 0.84 8.17 15.30", "H 3.27 7.49 15.49", "H 2.77 5.86 15.97", "H 2.08 8.46 17.48", "H 1.56 6.84 17.96", "H 3.94 6.13 18.26", "H 4.50 7.72 17.72", "H 3.34 8.80 19.66", "H 2.74 7.23 20.20", "H 5.73 8.00 19.98", "H 5.11 6.43 20.55", "H 4.80 7.91 21.50", "H 5.58 -0.08 9.85", "H 5.51 5.78 9.69", "H 2.91 8.57 9.79"]}, "run_times": ["rev-vdW-DF2 relaxation of a molecule in VASP, with the learned potential PET-MAD-S choosing the steps, 2 runs (29 atoms): 282 to 550 s each on 32 vCPUs (AMD EPYC, Intel Xeon).", "single points of a molecule in VASP, in rev-vdW-DF2, optB88-vdW, BEEF-vdW (29 atoms): 417 s on 32 vCPUs (AMD EPYC).", "single points of a molecule in VASP, in r²SCAN+rVV10 (29 atoms): 352 s on 32 vCPUs (AMD EPYC).", "search over packings with the learned potential PET-MAD-S and D3, 6 runs (81 to 135 atoms): 964 to 1,699 s each on 32 vCPUs (AMD EPYC, Intel Xeon).", "rev-vdW-DF2 relaxation in VASP, with the learned potential PET-MAD-S choosing the steps, 7 runs (53 to 135 atoms): 243 to 812 s each on 32 vCPUs (AMD EPYC, Intel Xeon).", "rev-vdW-DF2 relaxation in VASP, with the learned potential PET-MAD-S choosing the steps, 4 runs (24 to 48 atoms): 474 to 1,316 s each on 16 vCPUs (AMD EPYC, Intel Xeon).", "single points in VASP, in rev-vdW-DF2, optB88-vdW, BEEF-vdW, 2 runs (53 to 135 atoms): 318 to 981 s each on 32 vCPUs (AMD EPYC).", "single points in VASP, in r²SCAN+rVV10, 4 runs (24 to 135 atoms): 403 to 1,384 s each on 32 vCPUs (AMD EPYC, Intel Xeon).", "single points in VASP, in rev-vdW-DF2, with spin, 2 runs (53 to 135 atoms): 720 to 770 s each on 32 vCPUs (AMD EPYC).", "single points in VASP, in rev-vdW-DF2, optB88-vdW, BEEF-vdW, 2 runs (24 to 48 atoms): 655 to 1,416 s each on 16 vCPUs (AMD EPYC).", "search over packings with the learned potential PET-MAD-S and D3, 6 runs (35 to 53 atoms): 246 to 490 s each on 16 vCPUs (AMD EPYC)."]}